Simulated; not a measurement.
{"series": "Adsorption of water and the alcohols, ROH, on a free monolayer of h-BN", "what_changes": "the group R", "about": "These values are gathered from the members' own records, and the series may have further members that aren't given here. A pair of members is compared in the methods that have both. The methods disagree on it if two put it in opposite orders, each by more than any stated margin, and it's otherwise too close to tell if one is within that margin. Signs are counted likewise. A percentage is null where the mean size is within the margin. Agreement between methods doesn't show that they're right.", "quantities": [{"quantity": "adsorption energy, in eV", "methods_and_checks": ["Plane-wave PAW DFT, with one adsorbate in a periodic slab's cell. A learned potential proposed the poses, r²SCAN+rVV10 relaxed the best, and the other functionals took its lowest structure, which they relaxed again on metals and left as it was elsewhere, so another form may be lower in them. Each value is for the lowest structure found in which the adsorbate stays whole, counted from the clean slab and the free adsorbate, and is negative for binding. A member that reacted in every start, or in effect in its lowest structure, is missing. Reactions weren't searched for and no barrier was calculated, so a member with no remark on a lower product may be only metastable too. Members can also differ in their cell, as each one's coverage shows, and unlike surfaces in their slab's thickness and in how fully they're ended."], "members": [{"member": "H2O", "note": "0.7 per nm²; hydrogen-bonded; its class is unchecked against measurements", "r²SCAN+rVV10": -0.15, "rev-vdW-DF2": -0.13, "RPBE-D3": -0.14, "HSE06-D3": -0.13, "ωB97M-V": -0.14}, {"member": "MeOH", "note": "0.7 per nm²; hydrogen-bonded; its class is unchecked against measurements", "r²SCAN+rVV10": -0.22, "rev-vdW-DF2": -0.2, "RPBE-D3": -0.23, "HSE06-D3": -0.21, "ωB97M-V": -0.23}, {"member": "EtOH", "note": "0.7 per nm²; hydrogen-bonded; its class is unchecked against measurements", "r²SCAN+rVV10": -0.28, "rev-vdW-DF2": -0.26, "RPBE-D3": -0.29, "HSE06-D3": -0.27, "ωB97M-V": -0.3}, {"member": "iPrOH", "note": "0.7 per nm²; no bond to the surface; its class is unchecked against measurements", "r²SCAN+rVV10": -0.31, "rev-vdW-DF2": -0.29, "RPBE-D3": -0.27, "HSE06-D3": -0.3, "ωB97M-V": -0.35}], "agreement": {"margin": 0.05, "all methods": {"on_each_member's_sign": {"agree": 4, "disagree": 0}, "on_each_pair's_order": {"agree": 4, "disagree": 0, "too_close_to_tell": 2}}, "rev-vdW-DF2 against r²SCAN+rVV10": {"on_each_member's_sign": {"agree": 4, "disagree": 0}, "on_each_pair's_order": {"agree": 5, "disagree": 0, "too_close_to_tell": 1}, "mean_difference": 0.02, "mean_absolute_difference_as_percent_of_the_mean_size": 8.3, "mean_absolute_difference_in_changes_between_members_as_percent_of_their_mean_size": 0.0}, "RPBE-D3 against r²SCAN+rVV10": {"on_each_member's_sign": {"agree": 4, "disagree": 0}, "on_each_pair's_order": {"agree": 4, "disagree": 0, "too_close_to_tell": 2}, "mean_difference": 0.0075, "mean_absolute_difference_as_percent_of_the_mean_size": 7.3, "mean_absolute_difference_in_changes_between_members_as_percent_of_their_mean_size": 31.5}, "HSE06-D3 against r²SCAN+rVV10": {"on_each_member's_sign": {"agree": 4, "disagree": 0}, "on_each_pair's_order": {"agree": 5, "disagree": 0, "too_close_to_tell": 1}, "mean_difference": 0.0125, "mean_absolute_difference_as_percent_of_the_mean_size": 5.2, "mean_absolute_difference_in_changes_between_members_as_percent_of_their_mean_size": 5.6}, "ωB97M-V against r²SCAN+rVV10": {"on_each_member's_sign": {"agree": 4, "disagree": 0}, "on_each_pair's_order": {"agree": 5, "disagree": 0, "too_close_to_tell": 1}, "mean_difference": -0.015, "mean_absolute_difference_as_percent_of_the_mean_size": 8.3, "mean_absolute_difference_in_changes_between_members_as_percent_of_their_mean_size": 29.6}}}]}